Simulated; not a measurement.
{"formula": "Y4TiRh5", "space_group": "P4/mmm", "property": "orbital make-up of the electronic states", "method": {"name": "r²SCAN, with Löwdin's projections of the states", "program": "our DFT code", "known_error": "In our tests on 61 crystals, our DFT code and VASP agreed within 0.05 eV on a centre and 1 point on a share nine times in ten, but another choice of orbitals often changes a share by 10 to 60% of itself, and typically moves a centre by 0.1 eV, or by 0.3 for an early metal's d and 0.7 for a metal's p."}, "notes": ["Our DFT code projects the states on free atoms' orbitals, made orthogonal by Löwdin's method, and our own script averages over energy, so counts and shares are approximate.", "A shell's centre is the mean energy of the middle 80% of its filled states, over all its element's atoms, and its marks are the means around their 10% and 90% points. Its count includes its share of the bonds, so a formally empty shell has one too.", "Energies are from the Fermi level, and states are counted down to −12 eV, or −17 for Y 4d and Ti 3d. A shell may have gaps between its marks, so its centre is a mean and needn't be a level. Weight in a distant band can pull a mark far out, and the centre too.", "Densities of states are of both spins, and are converged to about 5%, except beside narrow peaks and in dips. Those at the Fermi level are averaged over about 0.1 eV, so beside a steep edge they take in its tail.", "The rest of the states lies in shells that aren't named, such as most elements' outer s, or in no orbital, as between the atoms. Most metals' empty p shells aren't projected on, so their neighbours' counts and shares take in part of that weight.", "The d shell of Y is wide enough to take in part of the neighbours' states, so its weight in the filled states and at the Fermi level can be too high."], "values": {"filled_shells": {"Y 4d": {"electrons_per_atom": 2.0, "centre_eV": -2.56, "lower_mark_eV": -3.9, "upper_mark_eV": -0.7}, "Ti 3d": {"electrons_per_atom": 2.7, "centre_eV": -2.61, "lower_mark_eV": -4.2, "upper_mark_eV": -0.4}, "Rh 4d": {"electrons_per_atom": 8.4, "centre_eV": -2.62, "lower_mark_eV": -3.8, "upper_mark_eV": -1.4}}, "states_at_the_fermi_level_per_eV_per_atom": 0.54, "mean_states_per_eV_per_atom_in_ranges_from_the_fermi_level": {"−1.5 to 0 eV": 0.52, "−0.3 to 0 eV": 0.52, "0 to 0.3 eV": 0.54, "0 to 1.5 eV": 0.88}, "shares_at_the_fermi_level_percent": {"Rh 4d": 38, "Y 4d": 21, "Ti 3d": 21, "the rest": 20}, "states_at_the_fermi_level_per_eV_per_atom_of_its_element": {"Y 4d": 0.29, "Ti 3d": 1.11, "Rh 4d": 0.41}}, "structure": {"cell": {"a": 3.29, "c": 17.423}, "sites": [["Y", "2g", 0, 0, 0.1925], ["Y", "2g", 0, 0, 0.3974], ["Ti", "1a", 0, 0, 0], ["Rh", "1d", 0.5, 0.5, 0.5], ["Rh", "2h", 0.5, 0.5, 0.0809], ["Rh", "2h", 0.5, 0.5, 0.2932]], "relaxed_in": "r²SCAN", "starting_structure": "a guess, made by putting other elements into a known structure and scaling its cell"}, "ground_state": {"method": "r²SCAN", "program": "our DFT code", "energy_above_hull_meV_per_atom": 44, "magnetic_order": "none"}, "notes_on_the_results": {"notes": ["Within 1.5 eV of the Fermi level the density of states, per eV and atom and averaged over about 0.1 eV, is highest (1.15) at +0.65 eV. Within 1.5 eV of the Fermi level it is lowest (0.38) at −0.45 eV."]}, "run_times": {"this_property": ["Our DFT code, r²SCAN single point with density of states (10 atoms, 363 k-points, 1,600-point k-mesh for the density of states): 20 s on 16 vCPUs (AMD EPYC)."]}}